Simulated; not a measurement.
{"property": "wetting of a surface by a metal: the energies of its first pseudomorphic layers", "metal": "Au", "substrate": "V(100)", "series": ["Whole layers on V(100), by the metal", "Whole layers of Au, by the substrate"], "slab": "The slab was cut from the bulk crystal, and its lowest 2 atoms are held. Its cell has 10 atoms.", "method": "Plane-wave PAW DFT, with a dipole correction, a 16×16 k-mesh shifted off Γ and 0.15 eV of Gaussian smearing, from which the energies are extrapolated to none. r²SCAN+rVV10 (cutoff 450 eV) chose the structures. PBEsol (420 eV), rev-vdW-DF2 (420 eV) and RPBE (420 eV) relaxed those again wherever they give a value, with no wider search. Each of these has its own lattice constant. In the DFT code each final energy had a search for lower electronic states with collinear spins, which doesn't try every magnetic order. There is no spin–orbit, zero-point or thermal term, and no vibrations were calculated. The free atom is in each method's lowest state, which needn't be the real atom's.", "search": "Each layer has one atom in the face's smallest cell. It was relaxed from each deep hollow of the best stack so far. The stacks of two and three were also built whole on the clean slab, with each layer in either of its two deepest places, and relaxed. Each method then relaxed the best again from a shifted start with no symmetry, while the other places may be saddles. The buried layer began as the first, with its atom and the substrate's top one swapped. The face's smallest cell allows nothing with a longer period, such as a slightly denser or looser layer, a dislocation, a ripple, or an alloy or antiferromagnetic order within a layer, any of which could lie lower. The clean face is unreconstructed too, which favours wetting where the real one reconstructs.", "definitions": "A layer's energy is the best stack's with it less the best without it, for each atom, over the unstrained bulk metal. If the first is negative, a whole layer is lower than large islands on this bare surface, so the metal wets it in equilibrium. If it's positive, this pseudomorphic layer alone doesn't wet.", "known_errors": "This method missed our own mark against measurements. In r²SCAN+rVV10 the first layer's sign gave the observed growth in 29 of 35 pairs, and wrongly said 'wets' in 1 and 'does not wet' in 5, while guessing that metals alone are wetted gets 29. Most of the latter misses are cobalt's. Real growth needn't be in equilibrium, and no nitride or carbide was among those pairs. On twelve of their own faces, metals' layers, which should be zero, were within 0.04 eV of it (about 1% of their cohesive energies). The smallest cell can hold a layer that isn't stable. ", "doubts": ["Some of these results are doubtful; see the notes after them."], "layers'_energies_over_the_bulk_metal_eV": {"layer 1": {"r²SCAN+rVV10": -0.95, "PBEsol": -0.97, "rev-vdW-DF2": -0.98, "RPBE": -1.0}, "layer 2": {"r²SCAN+rVV10": -0.08, "PBEsol": -0.08, "rev-vdW-DF2": -0.08, "RPBE": -0.09}, "layer 3": {"r²SCAN+rVV10": 0.07, "PBEsol": 0.06, "rev-vdW-DF2": 0.06, "RPBE": 0.06}}, "agreement_on_the_sign": {"layer 1": "all 4 methods agree", "layer 2": "all 4 methods agree", "layer 3": "all 4 methods agree"}, "first_layer's_change_of_the_surface_energy_J_per_m2": {"r²SCAN+rVV10": -1.72, "PBEsol": -1.77, "rev-vdW-DF2": -1.78, "RPBE": -1.76}, "first_layer's_binding_against_free_atoms_eV": {"r²SCAN+rVV10": 4.77, "PBEsol": 4.7, "rev-vdW-DF2": 4.35, "RPBE": 3.46}, "first_layer_buried_under_the_substrate's_top_layer_over_lying_on_it_eV": {"r²SCAN+rVV10": 0.79, "PBEsol": 1.35, "rev-vdW-DF2": 1.32, "RPBE": 1.2}, "free_atom's_unpaired_electrons": {"r²SCAN+rVV10": 1.0, "PBEsol": 1.0, "rev-vdW-DF2": 1.0, "RPBE": 1.0}, "bulk_metal_cohesive_energy_eV": {"r²SCAN+rVV10": 3.82, "PBEsol": 3.73, "rev-vdW-DF2": 3.37, "RPBE": 2.46}, "in_r²SCAN+rVV10": {"surface_cell_ang": [[2.975, 0.0], [0.0, 2.975]], "bulk_metal": "fcc, with a = 4.101 Å", "principal_strains_of_the_layers_percent": {"against its own fcc (100)": [2.6, 2.6]}, "clean_slab": {"work_function_eV": 3.85}, "with 1 layer": {"neighbours_beneath_from_the_first_layer_up": ["2 V at 2.71 Å, 2 V at 2.72 Å and 1 V at 3.13 Å, and straight above V at a depth of 3.13 Å"], "bader_charges_from_the_first_layer_up_e": [-0.61], "Hirshfeld_moments_from_the_first_layer_up_muB": [0.1], "top_layer's_d_band_centre_within_-10_to_8_eV_of_the_Fermi_level_eV": -4.4, "work_function_eV": 4.74, "atoms_ang": ["V 0.000 0.000 2.000", "V 1.488 1.488 3.488", "V -0.005 0.000 4.963", "V 1.474 1.488 6.472", "V -0.024 0.000 7.952", "V 1.460 1.488 9.437", "V -0.021 0.000 10.918", "V 1.491 1.488 12.441", "V 0.042 0.000 13.896", "V 1.618 1.488 15.306", "Au 3.094 2.975 17.023"]}, "with 2 layers": {"neighbours_beneath_from_the_first_layer_up": ["4 V at 2.72 Å and 1 V at 3.11 Å, and straight above V at a depth of 3.11 Å", "4 Au at 2.88 Å, and straight above V at a depth of 3.69 Å"], "bader_charges_from_the_first_layer_up_e": [-0.54, -0.1], "Hirshfeld_moments_from_the_first_layer_up_muB": [0.0, 0.0], "top_layer's_d_band_centre_within_-10_to_8_eV_of_the_Fermi_level_eV": -3.57, "work_function_eV": 5.01, "atoms_ang": ["V 0.000 0.000 2.000", "V 1.488 1.488 3.488", "V 0.003 0.000 4.963", "V 1.494 1.488 6.474", "V 0.010 0.000 7.958", "V 1.500 1.488 9.441", "V 0.012 0.000 10.915", "V 1.495 1.488 12.456", "V -0.002 0.000 13.903", "V 1.472 1.488 15.291", "Au 2.960 2.975 17.010", "Au 4.448 4.463 18.978"]}, "with 3 layers": {"neighbours_beneath_from_the_first_layer_up": ["4 V at 2.69 Å and 1 V at 3.06 Å, and straight above V at a depth of 3.06 Å", "4 Au at 2.90 Å, and straight above V at a depth of 3.67 Å", "4 Au at 2.86 Å, and straight above Au at a depth of 3.93 Å"], "bader_charges_from_the_first_layer_up_e": [-0.59, -0.02, -0.05], "Hirshfeld_moments_from_the_first_layer_up_muB": [0.0, 0.0, 0.0], "top_layer's_d_band_centre_within_-10_to_8_eV_of_the_Fermi_level_eV": -3.47, "work_function_eV": 5.12, "atoms_ang": ["V 0.000 0.000 2.000", "V 1.488 1.488 3.488", "V 0.000 0.000 4.963", "V 1.489 1.488 6.474", "V 0.004 0.000 7.956", "V 1.493 1.488 9.440", "V 0.005 0.000 10.916", "V 1.490 1.488 12.450", "V -0.002 0.000 13.901", "V 1.479 1.488 15.284", "Au 2.966 2.975 16.962", "Au 4.453 4.463 18.954", "Au 5.941 5.950 20.896"]}, "with the buried layer": {"top_atoms_ang": ["V 1.492 1.488 12.428", "V 0.006 0.000 13.774", "Au 1.494 1.488 15.541", "V 2.981 2.975 17.348"]}}, "notes_on_the_results": {"doubts": ["The clean slab is magnetic in r²SCAN+rVV10 and RPBE, which may be an artefact, and the energies there include whatever of that magnetism the metal quenches."]}, "run_times": ["r²SCAN+rVV10 relaxation of a bulk metal in the DFT code, 2 runs (1 atoms): 8 to 10 s each on 8 vCPUs (AMD EPYC).", "r²SCAN+rVV10 relaxation of a clean slab (10 atoms): 377 s on 16 vCPUs (AMD EPYC).", "r²SCAN+rVV10 relaxation of whole layers, with the search for lower states, in the DFT code, 25 runs (11 to 13 atoms): 365 to 1,971 s each on 8 vCPUs (AMD EPYC, AMD EPYC 9755, Intel Xeon).", "r²SCAN+rVV10 relaxation of whole layers from a shifted start, with no symmetry, in the DFT code, 17 runs (11 to 13 atoms): 226 to 1,617 s each on 8 vCPUs (AMD EPYC, AMD EPYC 9755, Intel Xeon).", "PBEsol relaxation of a bulk metal in the DFT code, 2 runs (1 atoms): 7 to 11 s each on 8 vCPUs (AMD EPYC).", "PBEsol relaxation of a clean slab (10 atoms): 21 s on 16 vCPUs (AMD EPYC).", "PBEsol relaxation of whole layers, with the search for lower states, in the DFT code, 4 runs (11 to 13 atoms): 225 to 527 s each on 8 vCPUs (AMD EPYC).", "PBEsol relaxation of whole layers from a shifted start, with no symmetry, in the DFT code, 4 runs (11 to 13 atoms): 97 to 217 s each on 8 vCPUs (AMD EPYC).", "rev-vdW-DF2 relaxation of a bulk metal in the DFT code, 2 runs (1 atoms): 7 to 11 s each on 8 vCPUs (AMD EPYC).", "rev-vdW-DF2 relaxation of a clean slab (10 atoms): 24 s on 16 vCPUs (AMD EPYC).", "rev-vdW-DF2 relaxation of whole layers, with the search for lower states, in the DFT code, 4 runs (11 to 13 atoms): 138 to 232 s each on 8 vCPUs (AMD EPYC).", "rev-vdW-DF2 relaxation of whole layers from a shifted start, with no symmetry, in the DFT code, 4 runs (11 to 13 atoms): 125 to 204 s each on 8 vCPUs (AMD EPYC, Intel Xeon).", "RPBE relaxation of a bulk metal in the DFT code, 2 runs (1 atoms): 7 to 10 s each on 8 vCPUs (AMD EPYC).", "RPBE relaxation of a clean slab (10 atoms): 34 s on 16 vCPUs (AMD EPYC).", "RPBE relaxation of whole layers, with the search for lower states, in the DFT code, 4 runs (11 to 13 atoms): 221 to 478 s each on 8 vCPUs (AMD EPYC).", "RPBE relaxation of whole layers from a shifted start, with no symmetry, in the DFT code, 4 runs (11 to 13 atoms): 157 to 202 s each on 8 vCPUs (AMD EPYC).", "r²SCAN+rVV10 single point of a clean slab, with the search for lower states, in the DFT code (10 atoms): 123 s on 16 vCPUs (AMD EPYC).", "r²SCAN+rVV10 states of a free atom in the DFT code (1 atoms): 21 s on 8 vCPUs (AMD EPYC).", "PBEsol single point of a clean slab, with the search for lower states, in the DFT code (10 atoms): 49 s on 16 vCPUs (AMD EPYC).", "PBEsol states of a free atom in the DFT code (1 atoms): 10 s on 8 vCPUs (AMD EPYC).", "rev-vdW-DF2 single point of a clean slab, with the search for lower states, in the DFT code (10 atoms): 58 s on 16 vCPUs (AMD EPYC).", "rev-vdW-DF2 states of a free atom in the DFT code (1 atoms): 17 s on 8 vCPUs (AMD EPYC).", "RPBE single point of a clean slab, with the search for lower states, in the DFT code (10 atoms): 94 s on 16 vCPUs (AMD EPYC).", "RPBE states of a free atom in the DFT code (1 atoms): 9 s on 8 vCPUs (AMD EPYC)."]}